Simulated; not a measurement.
{"subject": "Segregation of Li to the Σ3 (111)[1-10] symmetric tilt boundary of Cu (fcc)", "series": ["Guests at the Σ3 (111)[1-10] symmetric tilt boundary of Cu (fcc), in which the guest changes", "Li at the grain boundaries of Cu (fcc), in which the boundary changes", "Li at the Σ3 (111)[1-10] symmetric tilt boundary of fcc metals, in which the host changes"], "method": "Plane-wave PAW r²SCAN in our DFT code, at a cutoff of 450 eV, with no spin–orbit coupling, zero-point energy or entropy. The periodic cell has 144 sites and one guest for every 0.66 nm² of the boundary, 8.8 Å from its images. Its size is fixed, and its second boundary, whose atoms are held, is 12.4 Å away. The learned potential PET-MAD proposed forms at the boundary from 15 starts. r²SCAN relaxed 2 of those forms, mostly the likeliest to be lowest. The perfect crystal, in a cell of 108 sites, was searched likewise. The starts had the guest both on sites and in holes, and an atom that it replaces goes to the perfect crystal. A guest beside a vacancy wasn't tried, and a large one may lie lower there. Relaxations ran to 0.015 eV/Å, looser than the program's default, on 6 k-points with a Gaussian smearing of 0.25 eV. Each energy is a single point on 35 k-points, at a smearing of 0.15 eV, with a search for lower electronic states, extrapolated to no smearing. In those the program solves a few k-points and interpolates to the rest, which isn't its default, and the search's trials take a coarser mesh. The other cells' meshes are about as dense. The other methods are such single points on r²SCAN's lowest structures, scaled to their own volume of Cu: PBEsol (360 eV, lengths × 0.9964) and RPBE (360 eV, lengths × 1.0269). Neighbours are an element's atoms up to 1.25 times as far as its nearest. A segregation energy is a form's energy less that of the guest's lowest form in the perfect crystal, so a negative one means that the boundary binds it. Whether the guest would dissolve or precipitate isn't tested.", "known_errors": "In our tests on 14 cases in metals, twice the area moved the lowest segregation energy by 0.04 eV on average (6% of the mean size, and at most 0.20 eV), and the change in the work of separation by 0.05 eV on average (5% of the mean size, and at most 0.39 eV). Harder searches on other potentials found a form over 0.05 eV lower, in the bulk or at the boundary, in none of 40 random cases, and on the faces in 1 of 40.", "lab_check": "This sort missed its lab check, of segregation energies in metals. Differences between guests' enthalpies in one metal were off by 0.43 eV, or 139% of their measured size. The median of three of our higher-energy boundaries stood for a polycrystal. Ours is the lowest site's energy at 0 K, while a measurement is made hot, and averages over many sites.", "clean_boundary": {"method": "r²SCAN", "crystal": "fcc", "sigma": 3, "disorientation_deg": 60.0, "energy_J_m2": 0.024, "excess_volume_A": -0.0, "work_of_separation_J_m2": 3.15, "roomiest_hole_radius_A": 1.79, "roomiest_hole_radius_in_the_bulk_A": 1.79, "repeat_in_coincidence_cells": 1, "found_by": "A search of 3,379 trials on interatomic potentials, ranked by the learned PET-MAD, varied the grains' slide, the boundary's number of atoms and its repeat, at the crystal's composition. r²SCAN relaxed the lowest candidates, and this is the lowest of those that ended soundly, or the simplest that ties with it."}, "in_the_perfect_crystal": [{"form": "in place of Cu", "r²SCAN": {"site_without_the_guest": {"neighbours": "12 Cu at a mean 2.53 Å", "Voronoi_volume_A3": 11.4}, "guest_to_neighbours_A": {"Cu": [2.53, 2.54, 2.54, 2.54, 2.54, 2.54, 2.54, 2.54, 2.54, 2.54, 2.54, 2.54]}, "guest_Voronoi_volume_A3": 11.5, "largest_move_of_the_host_A": 0.02, "guest_Bader_charge_e": 0.84}}], "at_the_boundary": [{"form": "in place of Cu, on the plane", "such_places_per_nm2": 18.06, "r²SCAN": {"site_without_the_guest": {"neighbours": "12 Cu at a mean 2.53 Å", "Voronoi_volume_A3": 11.4}, "guest_to_neighbours_A": {"Cu": [2.54, 2.54, 2.54, 2.54, 2.54, 2.54, 2.54, 2.54, 2.54, 2.54, 2.54, 2.54]}, "guest_Voronoi_volume_A3": 11.6, "largest_move_of_the_host_A": 0.05, "guest_Bader_charge_e": 0.84, "segregation_energy_eV": -0.01}}, {"form": "in place of Cu, 2.1 Å from the plane", "such_places_per_nm2": 36.13, "r²SCAN": {"site_without_the_guest": {"neighbours": "12 Cu at a mean 2.53 Å", "Voronoi_volume_A3": 11.4}, "guest_to_neighbours_A": {"Cu": [2.54, 2.54, 2.54, 2.54, 2.54, 2.54, 2.54, 2.54, 2.54, 2.54, 2.54, 2.54]}, "guest_Voronoi_volume_A3": 11.6, "largest_move_of_the_host_A": 0.04, "guest_Bader_charge_e": 0.84, "segregation_energy_eV": 0.0}}], "lowest_form": {"segregation_energy_eV": {"r²SCAN": -0.01, "PBEsol": -0.01, "RPBE": -0.01}, "agreement": "In r²SCAN, PBEsol and RPBE the value is within 0.05 eV of zero.", "second_code": "On the same structures and the relaxations' k-points, VASP's r²SCAN differs from our DFT code's by -0.001 eV."}, "cohesion": {"method": "The cell is parted at the weakest cut that was found for the clean boundary (others may be as weak) by 13 Å of vacuum, with a dipole correction, and relaxed. The change in the work of separation is the guest's energy on the faces less that in its lowest form at the boundary (Rice and Wang's measure), so a positive one strengthens it and a negative one embrittles it. This is ideal brittle parting, with no plasticity, and it matters only as far as the guest gathers there. r²SCAN relaxed 3 of the potential's forms on the faces.", "lab_check": "This sort passed its lab check, of the sign of a guest's effect on cohesion in metals. Most of those measurements are loose, and the size of the change is unchecked.", "with_the_guest_in_its_lowest_form_on_or_just_under_either_face": {"form": "added, 2.1 Å beyond the outermost plane of a face", "r²SCAN": {"guest_to_neighbours_A": {"Cu": [2.57, 2.57, 2.57]}, "largest_move_of_the_host_A": 0.05, "guest_Bader_charge_e": 0.9, "change_in_work_function_eV": -1.51, "segregation_energy_eV": -0.8}, "change_in_work_of_separation_eV_per_guest": {"r²SCAN": -0.79, "PBEsol": -0.76, "RPBE": -0.36}, "at_this_coverage": {"r²SCAN": {"J_m2": -0.19, "percent_of_the_clean_work": -6.0}}, "agreement": "The methods agree on the sign. In r²SCAN, PBEsol and RPBE it lowers the work of separation of the boundary. They span 0.43 eV, or 54% of the largest."}, "with_the_guest_left_where_that_cut_finds_it": {"form": "in place of Cu, 0.6 Å beyond the outermost plane of a face", "r²SCAN": {"site_without_the_guest": {"neighbours": "9 Cu at a mean 2.52 Å"}, "guest_off_that_site_A": 0.61, "guest_to_neighbours_A": {"Cu": [2.64, 2.64, 2.64, 2.64, 2.64, 2.64, 2.96, 2.96, 2.97]}, "largest_move_of_the_host_A": 0.06, "guest_Bader_charge_e": 0.87, "change_in_work_function_eV": -0.28, "segregation_energy_eV": -0.38}, "change_in_work_of_separation_eV_per_guest": {"r²SCAN": -0.37, "PBEsol": -0.37, "RPBE": -0.19}, "at_this_coverage": {"r²SCAN": {"J_m2": -0.09, "percent_of_the_clean_work": -2.8}}, "agreement": "The methods agree on the sign. In r²SCAN, PBEsol and RPBE it lowers the work of this parting, which isn't the easiest. They span 0.18 eV, or 49% of the largest."}}, "structure": {"about": "The lowest form at the boundary, relaxed in r²SCAN, in Å, from the guest outwards. The boundary is normal to z.", "cell": [[7.585, -4.379, 0.0], [7.585, 4.379, 0.0], [0.0, 0.0, 24.772]], "atoms": "Li 0.00 0.00 0.00; Cu -1.26 0.73 2.08; Cu -1.27 0.73 -2.08; Cu 1.27 2.20 0.00; Cu -1.27 -2.20 0.00; Cu 2.54 0.00 0.00; Cu 1.26 -2.20 0.00; Cu -1.28 2.20 0.00; Cu -2.54 0.01 0.00; Cu 1.27 0.73 -2.07; Cu 0.01 -1.47 -2.07; Cu 1.28 0.73 2.07; Cu 0.01 -1.47 2.07; Cu 0.00 2.90 -2.06; Cu -2.51 -1.46 -2.06; Cu 0.01 2.90 2.06; Cu -2.51 -1.46 2.06; Cu 2.52 -1.46 -2.06; Cu 2.52 -1.46 2.06; Cu 3.79 -2.19 0.00; Cu 0.00 4.38 0.00; Cu -3.79 -2.19 0.00; Cu -2.53 2.92 2.07; Cu -3.79 0.73 2.07; Cu 0.01 1.45 -4.13; Cu -1.25 -0.74 -4.13; Cu 0.01 1.45 4.13; Cu -1.25 -0.74 4.13; Cu -2.53 2.92 -2.07; Cu -3.79 0.73 -2.07; Cu 1.27 -0.74 -4.13; Cu 1.27 -0.74 4.13; Cu 3.80 0.73 -2.07; Cu 3.80 0.73 2.07; Cu 5.06 0.00 0.00; Cu -5.06 0.00 0.00; Cu -2.52 1.46 4.14; Cu -2.52 1.46 -4.14; Cu 0.01 -2.93 -4.14; Cu 2.54 1.46 -4.14; Cu 2.54 1.46 4.14; Cu 0.01 -2.93 4.14; Cu -1.25 3.64 4.13; Cu -3.78 -0.74 4.13; Cu -1.25 3.64 -4.13; Cu -3.78 -0.74 -4.13; Cu -5.05 -1.46 2.07; Cu -5.05 -1.46 -2.07; Cu 1.27 3.64 -4.13; Cu -2.52 -2.92 -4.13; Cu 1.27 3.64 4.13; Cu -2.52 -2.92 4.13; Cu 3.80 -0.74 -4.13; Cu 3.80 -0.74 4.13; Cu 0.01 -0.01 -6.19; Cu 0.01 -0.01 6.19; Cu -5.05 1.45 4.13; Cu -5.05 1.45 -4.13; Cu -1.25 2.18 6.19; Cu -1.25 2.18 -6.19; Cu -2.51 -0.01 -6.19; Cu -2.51 -0.01 6.19; Cu -6.32 0.72 2.07; Cu -6.32 0.72 -2.07; Cu 1.28 2.18 -6.19; Cu -1.25 -2.20 -6.19; Cu 1.28 2.18 6.19; Cu -1.25 -2.20 6.19; Cu 1.28 -2.20 6.19; Cu 2.54 -0.01 6.19; Cu 2.54 -0.01 -6.19; Cu 1.28 -2.20 -6.19; Cu 6.33 0.72 -2.07; Cu 6.33 0.72 2.07; Cu -3.78 2.18 -6.20; Cu -3.78 2.18 6.20; Cu 0.01 4.37 6.20; Cu 0.01 4.37 -6.20; Cu -3.78 -2.20 6.20; Cu -3.78 -2.20 -6.20; Cu -5.04 -0.01 -6.19; Cu -5.04 -0.01 6.19; Cu 5.07 -0.01 -6.19; Cu 5.07 -0.01 6.19; Cu -1.25 0.72 8.26; Cu -1.25 0.72 -8.26; Cu 1.28 0.72 8.26; Cu 0.02 -1.47 8.26; Cu 1.28 0.72 -8.26; Cu 0.02 -1.47 -8.26; Cu 0.02 2.91 -8.26; Cu -2.51 -1.47 -8.26; Cu 0.02 2.91 8.26; Cu -2.51 -1.47 8.26; Cu 2.55 -1.47 8.26; Cu 2.55 -1.47 -8.26; Cu -2.51 2.91 -8.26; Cu -3.77 0.72 -8.26; Cu -2.51 2.91 8.26; Cu -3.77 0.72 8.26; Cu 2.55 2.91 8.26; Cu -1.25 -3.66 8.26; Cu 2.55 2.91 -8.26; Cu -1.25 -3.66 -8.26; Cu 3.81 0.72 8.26; Cu 3.81 0.72 -8.26; Cu -6.30 0.72 -8.26; Cu -6.30 0.72 8.26; Cu 0.02 1.45 10.32; Cu -1.24 -0.74 10.32; Cu 0.02 1.45 -10.32; Cu -1.24 -0.74 -10.32; Cu 1.29 -0.74 10.32; Cu 1.29 -0.74 -10.32; Cu -2.50 1.45 10.32; Cu -2.50 1.45 -10.32; Cu 0.02 -2.93 10.32; Cu 2.55 1.45 10.32; Cu 0.02 -2.93 -10.32; Cu 2.55 1.45 -10.32; Cu -1.24 3.64 10.32; Cu -3.77 -0.74 10.32; Cu -3.77 -0.74 -10.32; Cu -1.24 3.64 -10.32; Cu 1.29 3.64 10.32; Cu 1.29 3.64 -10.32; Cu 3.82 -0.74 10.32; Cu 3.82 -0.74 -10.32; Cu -5.03 1.45 -10.32; Cu -5.03 1.45 10.32; Cu 5.08 1.45 10.32; Cu 5.08 1.45 -10.32; Cu 0.03 -0.02 12.39; Cu -1.23 2.17 12.39; Cu -2.50 -0.02 12.39; Cu 1.29 2.17 12.39; Cu -1.23 -2.21 12.39; Cu 1.29 -2.21 12.39; Cu 2.56 -0.02 12.39; Cu -3.76 2.17 12.39; Cu -3.76 -2.21 12.39; Cu 0.03 4.36 12.39; Cu -5.03 -0.02 12.39; Cu 5.09 -0.02 12.39"}, "run_times": ["relaxations with the learned potential PET-MAD, which propose the guest's sites, 3 runs (108 to 144 atoms): 84 to 158 s each on 16 vCPUs (AMD EPYC).", "r²SCAN relaxation in our DFT code, 8 runs (108 to 144 atoms): 91 to 463 s each on 8 vCPUs (AMD EPYC, Intel Xeon).", "r²SCAN single point, with a search for lower electronic states, in our DFT code, 6 runs (108 to 144 atoms): 354 to 2,124 s each on 16 vCPUs (AMD EPYC, Intel Xeon).", "PBEsol stresses of the perfect crystal, for its lattice, in our DFT code (1 atoms): 4 s on 16 vCPUs (AMD EPYC).", "PBEsol single point, with a search for lower electronic states, in our DFT code, 2 runs (108 atoms): 319 to 1,372 s each on 8 vCPUs (AMD EPYC, Intel Xeon).", "RPBE stresses of the perfect crystal, for its lattice, in our DFT code (1 atoms): 5 s on 16 vCPUs (AMD EPYC).", "RPBE single point, with a search for lower electronic states, in our DFT code, 2 runs (108 atoms): 466 to 892 s each on 8 vCPUs (AMD EPYC, Intel Xeon).", "PBEsol single point, with a search for lower electronic states, in our DFT code, 3 runs (144 to 145 atoms): 27 to 39 s each on one H100.", "PBEsol single point, with a search for lower electronic states, in our DFT code (144 atoms): 351 s on 16 vCPUs (AMD EPYC).", "RPBE single point, with a search for lower electronic states, in our DFT code, 3 runs (144 to 145 atoms): 30 to 41 s each on one H100.", "RPBE single point, with a search for lower electronic states, in our DFT code (144 atoms): 362 s on 16 vCPUs (AMD EPYC).", "r²SCAN relaxation in our DFT code (144 atoms): 144 s on 16 vCPUs (AMD EPYC).", "r²SCAN relaxation in our DFT code, 4 runs (144 to 145 atoms): 15 to 18 s each on one H100.", "r²SCAN single point, with a search for lower electronic states, in our DFT code, 3 runs (144 to 145 atoms): 69 to 73 s each on one H100.", "PBEsol single point, with a search for lower electronic states, in our DFT code (144 atoms): 35 s on one H200.", "RPBE single point, with a search for lower electronic states, in our DFT code (144 atoms): 42 s on one H200."]}